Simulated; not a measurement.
{"property": "local vibrational modes of a defect", "host": "β-Ga₂O₃", "formula": "Ga2O3", "defect": "N on a site of O paired with a vacancy of Ga", "symbol": "N_O–v_Ga", "charge": "+4", "space_group_of_the_host": "C2/m", "series": ["Local modes of N on a site of O paired with another defect, in β-Ga₂O₃", "Local modes of N_O–v_Ga in β-Ga₂O₃, by charge", "Local modes of N_O–v_Ga(+4) across hosts"], "method": "Every value is calculated by DFT, and not measured, in the plane-wave PAW program VASP 6.6.1, and is in the meta-GGA r²SCAN unless it's under another method's name. The cell has 80 sites, on the lattice of r²SCAN in our DFT code, with one mean-value k-point, a cutoff of 500 eV and the PAW files Ga_d_GW, N_GW_new and O_GW_new. Its charge has a uniform background, and its forces no correction for that. Each run began with a rough one in PBEsol, from neutral atoms, whose mismatch in charge can set off a BRMIX warning there. The form and spin that it starts from were the lowest at this charge in HSE06, in a search of many sites, shapes and spins in our DFT code, on an earlier build, in which this charge is stable for some Fermi levels. That leaves out states whose carrier spreads into the host's bands. Such a search misses a lower form in about 4% of cases. r²SCAN relaxed that start, and moved the light atom (N#1) by ±0.02 Å along three axes. The other force constants began as the perfect supercell's in r²SCAN, with guessed springs for new bonds. Those that a local mode needs were then calculated, by further moves along it, until at least 95% of it lay along calculated moves. That analysis is by our own code. To compare methods, the screened hybrid HSE06 and the GGAs PBEsol and RPBE were each set to relax the defect in that cell, and to move it there along the highest of those modes, up to three (only the highest of a degenerate set), allowing for a small change in their shape. All keep that one lattice. Each method's own would change its values. There is no dispersion term, spin–orbit coupling, temperature or zero-point expansion of the lattice.", "lab_check": "For modes of heavier atoms, r²SCAN passed a check against 45 measured lines in semiconductors, with none in an oxide. It found no mode for one. Its harmonic values of the rest were 2.0% off on average and 9% at worst, and its changes between defects in one host were 8% off, with the right sign in 269 of the 270 that were over 3%. HSE06 was about 2% off, and PBEsol and RPBE 3 to 4% too low. Over both H and heavier atoms, 45 isotope shifts were 4.6% off. Most of the measured lines were read in abstracts, reviews and tables, and no mode in a gap of the host's bands was among them.", "known_error": "In 95 defects in oxides, nitrides and other crystals with wide gaps, a cell of about twice this size changed local modes by 0.5% on average and 2.6% at most, but for one that relaxed otherwise. A 2×2×2 k-mesh changed those of about 120 defects by 0.2% on average and 3% at most. Harder PAW files at 950 eV changed 115 defects' modes by 0.5% on average and 7% at most. Moving every atom changed three defects' by at most 0.2%. A mode near a band's edge can count as local in one cell and not in another, and one can be missed if it's weakly localised, above all in a gap, or if it lies mostly on a displaced neighbour. Under 1,000 cm⁻¹ HSE06's values, which come from its forces, are now and then rough. ", "definitions": "A local mode here lies outside the perfect crystal's phonon bands (over 1% above their top, or in a gap and 2.5% clear of them), and has at least 30% of its kinetic energy on the light atoms and their neighbours. The defect's other atoms may have modes of their own, which are given apart, and only where they were calculated and lie over 2% above the bands. The point group is that of the atoms within about 3 Å of the defect, to 0.05 Å. Modes that it makes degenerate are given as one, at their mean, since the cell's shape and its k-points can split them, and can lower the point group too. Wavenumbers are harmonic unless they're called anharmonic, and are for each element's commonest isotope. Whether a mode shows in infrared absorption or Raman scattering isn't calculated. A light atom's force constants and own wavenumbers are with every other atom held, along its three principal axes, and aren't lines of a spectrum. Its quartiles are those of the wavenumbers among which its kinetic energy along that axis is shared once all atoms move. Inside the host's bands these are rough, since they rest mostly on the perfect crystal's force constants, and are no sharp lines. A small v is a vacancy.", "notes": ["The defect's name may not fit its relaxed structure. The values are those of the structure that is given."], "structure_in_r²SCAN": {"shape": "One N lies 0.45 Å from a 4-fold site of Ga, with 3 O at 1.24 to 1.26 Å. A 4-fold site of O is empty, 2.30 Å from the N. Of the host's other atoms, these have drawn apart: Ga–O from 1.94 to 2.63 Å and Ga–O from 1.94 to 2.62 Å.", "point_group": "C1, but within 0.15 Å of Cs", "atoms_Å": {"N#1": "0.000 0.000 0.000", "O#2": "0.640 0.000 1.062", "O#3": "-0.355 1.071 -0.564", "O#4": "-0.336 -1.072 -0.575"}, "largest_force_left_eV/Å": 0.006}, "electrons_in_r²SCAN": {"net_spin_μB": 0, "least_gap_within_one_spin_at_the_k_point_eV": 2.34, "energies_of_other_net_spins_above_it_unrelaxed_eV": {"2 μB": 3.0}}, "top_of_the_host's_phonon_bands_in_r²SCAN": "809 cm⁻¹, from the force constants of a perfect cell of 170 sites. Those lack the long-range field of the longest longitudinal optical waves, which may lie higher, or in a gap. Without that field a gap among the optical bands can also close, and a mode in it then isn't listed.", "local_modes": [{"r²SCAN_wavenumber_cm⁻¹": 1408, "degeneracy": 1, "lies": "74% above the host's phonon bands", "motion": "It mainly stretches O#2–N#1.", "shares_of_its_kinetic_energy": {"N#1": 0.7, "O#2": 0.23, "O#3": 0.03, "O#4": 0.03}, "moves_for_a_longest_of_1": {"N#1": "-0.52 0.01 -0.85", "O#2": "0.29 0.00 0.45", "O#3": "0.09 -0.12 0.13", "O#4": "0.09 0.12 0.13"}, "changes_of_bonds_with_those_moves": {"N#1–O#2": 1.53, "N#1–O#3": -0.72, "N#1–O#4": -0.7}, "isotopes_in_r²SCAN": [{"change": "¹⁵N in place of ¹⁴N at N#1", "wavenumber_cm⁻¹": 1374, "shift_cm⁻¹": -33.3}, {"change": "¹⁸O in place of ¹⁶O at O#2", "wavenumber_cm⁻¹": 1391, "shift_cm⁻¹": -17.1}], "by_method_cm⁻¹": {"r²SCAN": 1408, "HSE06": 1496, "PBEsol": 1394, "RPBE": 1382}, "methods'_range_as_%_of_their_mean": 8.0}, {"r²SCAN_wavenumber_cm⁻¹": 1343, "degeneracy": 1, "lies": "66% above the host's phonon bands", "shares_of_its_kinetic_energy": {"N#1": 0.74, "O#3": 0.12, "O#4": 0.12}, "moves_for_a_longest_of_1": {"N#1": "0.00 1.00 0.01", "O#2": "0.00 -0.12 -0.01", "O#3": "0.08 -0.35 0.13", "O#4": "-0.07 -0.35 -0.13"}, "changes_of_bonds_with_those_moves": {"N#1–O#3": -1.22, "N#1–O#4": 1.23}, "isotopes_in_r²SCAN": [{"change": "¹⁵N in place of ¹⁴N at N#1", "wavenumber_cm⁻¹": 1309, "shift_cm⁻¹": -33.2}], "by_method_cm⁻¹": {"r²SCAN": 1343, "HSE06": 1434, "PBEsol": 1324, "RPBE": 1290}, "methods'_range_as_%_of_their_mean": 10.6}, {"r²SCAN_wavenumber_cm⁻¹": 1082, "degeneracy": 1, "lies": "34% above the host's phonon bands", "motion": "It's mostly a motion of other atoms, with under a tenth of its kinetic energy on N#1.", "shares_of_its_kinetic_energy": {"O#4": 0.36, "O#3": 0.36, "O#2": 0.27}, "moves_for_a_longest_of_1": {"N#1": "0.06 0.01 0.10", "O#2": "0.42 0.00 0.74", "O#3": "-0.22 0.89 -0.39", "O#4": "-0.21 -0.89 -0.40"}, "changes_of_bonds_with_those_moves": {"N#1–O#2": 0.73, "N#1–O#3": 1.05, "N#1–O#4": 1.06}, "by_method_cm⁻¹": {"r²SCAN": 1082, "HSE06": 1147, "PBEsol": 1066, "RPBE": 1044}, "methods'_range_as_%_of_their_mean": 9.5}], "light_atoms_in_r²SCAN": [{"atom": "N#1", "neighbours_Å": {"O#2": 1.24, "O#3": 1.261, "O#4": 1.262}, "principal_axes": [{"axis": "-0.52 0.02 -0.86", "force_constant_eV/Å²": 74.5, "own_wavenumber_cm⁻¹": 1203, "quartiles_cm⁻¹": [740, 1410, 1410]}, {"axis": "0.00 -1.00 -0.02", "force_constant_eV/Å²": 70.2, "own_wavenumber_cm⁻¹": 1168, "quartiles_cm⁻¹": [680, 1340, 1340]}, {"axis": "0.86 0.01 -0.52", "force_constant_eV/Å²": 23.9, "own_wavenumber_cm⁻¹": 681, "quartiles_cm⁻¹": [720, 760, 780]}]}], "bonds_by_method_Å": {"mean from N#1 to O#2, O#3 and O#4": {"r²SCAN": 1.255, "HSE06": 1.242, "PBEsol": 1.26, "RPBE": 1.266}}, "host_crystal": {"primitive_cell_Å": ["0.0000 3.0398 0.0000", "-1.3888 0.0000 5.6410", "6.1283 -1.5199 0.0022"], "supercell_matrices": {"80 sites": [[-1, 1, -1], [2, 0, -1], [-3, -1, -1]]}}, "run_times": ["r²SCAN relaxation, force constants and local modes, in VASP, in the small cell (79 atoms): 6,972 s on 16 vCPUs (AMD EPYC).", "HSE06 relaxation and displacements, in VASP, in the small cell (79 atoms): 7,138 s on 32 vCPUs (AMD EPYC).", "PBEsol relaxation and displacements, in VASP, in the small cell (79 atoms): 894 s on 16 vCPUs (Intel Xeon).", "RPBE relaxation and displacements, in VASP, in the small cell (79 atoms): 985 s on 16 vCPUs (AMD EPYC).", "r²SCAN single point at another spin, in VASP, in the small cell (79 atoms): 206 s on 16 vCPUs (AMD EPYC)."]}